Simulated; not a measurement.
{"series": "Ordered monolayers: R–SO₃H → RSO₃* + ½ H₂; bare Ta(110); 3.72 molecules per nm²", "what_changes": "the tail", "about": "These values are gathered from the members' own records, and the series may have further members that aren't given here. A pair of members is compared in the methods that have both. The methods disagree on it if two put it in opposite orders, each by more than any stated margin, and it's otherwise too close to tell if one is within that margin. Signs are counted likewise. A percentage is null where the mean size is within the margin. Agreement between methods doesn't show that they're right.", "quantities": [{"quantity": "the energy of the equation, per molecule, in eV", "methods_and_checks": ["Plane-wave PAW DFT in VASP 6.6.1, at 0 K with no vibrations. rev-vdW-DF2 relaxed the structures, and r²SCAN+rVV10, optB88-vdW and BEEF-vdW are single points on those. These calculations missed our marks against measured monolayers, as their changes of work function are off by 69 to 87%, mostly too negative, and their energies are unchecked. A second, harder search of 55 random layers found a packing over 0.1 eV lower for 3 of them, by up to 0.3 eV (16%). It moved their changes of work function, which depend strongly on the packing, by about 0.14 eV (12%) on average, and by up to 1.6 eV."], "members": [{"member": "R = butyl", "rev-vdW-DF2": -2.75, "r²SCAN+rVV10": -3.02, "optB88-vdW": -3.0, "BEEF-vdW": -2.37}, {"member": "R = phenyl", "note": "A ring has leant over, and binds the metal through its own carbons, so its values are unlike an upright layer's, which in BEEF-vdW is often the lower.", "rev-vdW-DF2": -3.6, "r²SCAN+rVV10": -4.03, "optB88-vdW": -3.66, "BEEF-vdW": -2.8}, {"member": "R = octyl", "rev-vdW-DF2": -3.1, "r²SCAN+rVV10": -3.36, "optB88-vdW": -3.51, "BEEF-vdW": -2.73}, {"member": "R = 1H,1H,2H,2H-perfluorodecyl", "rev-vdW-DF2": -3.14, "r²SCAN+rVV10": -3.57, "optB88-vdW": -3.74, "BEEF-vdW": -3.06}, {"member": "R = dodecyl", "rev-vdW-DF2": -3.45, "r²SCAN+rVV10": -3.72, "optB88-vdW": -4.0, "BEEF-vdW": -3.02}, {"member": "R = octadecyl", "rev-vdW-DF2": -3.95, "r²SCAN+rVV10": -4.21, "optB88-vdW": -4.7, "BEEF-vdW": -3.48}], "agreement": {"margin": 0.1, "all methods": {"on_each_member's_sign": {"agree": 6, "disagree": 0}, "on_each_pair's_order": {"agree": 10, "disagree": 2, "too_close_to_tell": 3}}, "r²SCAN+rVV10 against rev-vdW-DF2": {"on_each_member's_sign": {"agree": 6, "disagree": 0}, "on_each_pair's_order": {"agree": 14, "disagree": 0, "too_close_to_tell": 1}, "mean_difference": -0.32, "mean_absolute_difference_as_percent_of_the_mean_size": 9.6, "mean_absolute_difference_in_changes_between_members_as_percent_of_their_mean_size": 17.4}, "optB88-vdW against rev-vdW-DF2": {"on_each_member's_sign": {"agree": 6, "disagree": 0}, "on_each_pair's_order": {"agree": 12, "disagree": 1, "too_close_to_tell": 2}, "mean_difference": -0.437, "mean_absolute_difference_as_percent_of_the_mean_size": 13.1, "mean_absolute_difference_in_changes_between_members_as_percent_of_their_mean_size": 59.4}, "BEEF-vdW against rev-vdW-DF2": {"on_each_member's_sign": {"agree": 6, "disagree": 0}, "on_each_pair's_order": {"agree": 10, "disagree": 2, "too_close_to_tell": 3}, "mean_difference": 0.422, "mean_absolute_difference_as_percent_of_the_mean_size": 12.7, "mean_absolute_difference_in_changes_between_members_as_percent_of_their_mean_size": 50.6}}}, {"quantity": "the change of work function, in eV", "methods_and_checks": ["Plane-wave PAW DFT in VASP 6.6.1, at 0 K with no vibrations. rev-vdW-DF2 relaxed the structures, and r²SCAN+rVV10, optB88-vdW and BEEF-vdW are single points on those. These calculations missed our marks against measured monolayers, as their changes of work function are off by 69 to 87%, mostly too negative, and their energies are unchecked. A second, harder search of 55 random layers found a packing over 0.1 eV lower for 3 of them, by up to 0.3 eV (16%). It moved their changes of work function, which depend strongly on the packing, by about 0.14 eV (12%) on average, and by up to 1.6 eV."], "members": [{"member": "R = butyl", "rev-vdW-DF2": -3.12, "r²SCAN+rVV10": -3.35, "optB88-vdW": -3.09, "BEEF-vdW": -3.03}, {"member": "R = phenyl", "note": "A ring has leant over, and binds the metal through its own carbons, so its values are unlike an upright layer's, which in BEEF-vdW is often the lower.", "rev-vdW-DF2": -0.09, "r²SCAN+rVV10": -0.2, "optB88-vdW": -0.03, "BEEF-vdW": 0.03}, {"member": "R = octyl", "rev-vdW-DF2": -2.73, "r²SCAN+rVV10": -2.93, "optB88-vdW": -2.7, "BEEF-vdW": -2.64}, {"member": "R = 1H,1H,2H,2H-perfluorodecyl", "rev-vdW-DF2": -1.23, "r²SCAN+rVV10": -1.46, "optB88-vdW": -1.2, "BEEF-vdW": -1.1}, {"member": "R = dodecyl", "rev-vdW-DF2": -2.74, "r²SCAN+rVV10": -2.95, "optB88-vdW": -2.72, "BEEF-vdW": -2.66}, {"member": "R = octadecyl", "rev-vdW-DF2": -2.74, "r²SCAN+rVV10": -2.94, "optB88-vdW": -2.71, "BEEF-vdW": -2.65}], "agreement": {"margin": 0.3, "all methods": {"on_each_member's_sign": {"agree": 5, "disagree": 0, "too_close_to_tell": 1}, "on_each_pair's_order": {"agree": 12, "disagree": 0, "too_close_to_tell": 3}}, "r²SCAN+rVV10 against rev-vdW-DF2": {"on_each_member's_sign": {"agree": 5, "disagree": 0, "too_close_to_tell": 1}, "on_each_pair's_order": {"agree": 12, "disagree": 0, "too_close_to_tell": 3}, "mean_difference": -0.197, "mean_absolute_difference_as_percent_of_the_mean_size": 9.3, "mean_absolute_difference_in_changes_between_members_as_percent_of_their_mean_size": 3.6}, "optB88-vdW against rev-vdW-DF2": {"on_each_member's_sign": {"agree": 5, "disagree": 0, "too_close_to_tell": 1}, "on_each_pair's_order": {"agree": 12, "disagree": 0, "too_close_to_tell": 3}, "mean_difference": 0.0333, "mean_absolute_difference_as_percent_of_the_mean_size": 1.6, "mean_absolute_difference_in_changes_between_members_as_percent_of_their_mean_size": 1.0}, "BEEF-vdW against rev-vdW-DF2": {"on_each_member's_sign": {"agree": 5, "disagree": 0, "too_close_to_tell": 1}, "on_each_pair's_order": {"agree": 12, "disagree": 0, "too_close_to_tell": 3}, "mean_difference": 0.1, "mean_absolute_difference_as_percent_of_the_mean_size": 4.7, "mean_absolute_difference_in_changes_between_members_as_percent_of_their_mean_size": 1.7}}}]}